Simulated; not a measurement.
{"formula": "Ra6TeS5", "space_group": "C2/m", "property": "Bader charges", "method": {"name": "r²SCAN+rVV10, with Bader's analysis of the density", "program": "our DFT code", "known_error": "In our tests on over 100 crystals, our DFT code's and VASP's mean charges of an element differed by 0.01 e in the median, and by about 0.3 e at most, in perchlorates, where our DFT code's match a calculation with all the electrons."}, "notes": ["A Bader charge is not an oxidation state: in a salt it's usually smaller, and in an alloy it also counts how the atoms share the space.", "Our own script averages the atoms' charges, and gives any maximum of the density on a bond between two like atoms of a non-metal or metalloid to those atoms.", "The values leave out spin–orbit coupling.", "The remaining notes are on the crystal's structure and ground state.", "Nearly all the compounds of Ra from which the hull is built are copies of like elements' compounds, so a missing competing phase is likelier than usual.", "The gap in r²SCAN+rVV10 is typically 20 to 30% too narrow, by our tests.", "With spin–orbit coupling a gap in r²SCAN+rVV10 is usually too narrow, so it needn't be nearer the real one than the gap without."], "structure": {"cell": {"a": 8.203, "b": 14.204, "c": 8.193, "beta": 109.55}, "sites": [["Ra", "4i", 0.2613, 0, 0.74], ["Ra", "8j", 0.2396, 0.3255, 0.7443], ["Te", "2a", 0, 0, 0], ["S", "2d", 0, 0.5, 0.5], ["S", "4g", 0, 0.3329, 0], ["S", "4h", 0, 0.1638, 0.5]], "relaxed_in": "r²SCAN+rVV10", "starting_structure": "a guess, made by putting other elements into another crystal's structure, with its cell estimated from like compounds, by learned potentials and a fit to DFT's volumes"}, "values": {"mean_charges_e": {"Ra": 1.48, "Te": -1.41, "S": -1.5}, "mean_basin_volumes_Å3": {"Ra": 32.9, "Te": 52.9, "S": 39.8}}, "ground_state": {"method": "r²SCAN+rVV10", "program": "our DFT code", "energy_above_hull_meV_per_atom": 25, "magnetic_order": "none"}, "run_times": {"this_property": ["Our DFT code, r²SCAN+rVV10 single point with Bader charges (12 atoms, 100 k-points): 38 s on 16 vCPUs (Intel Xeon)."]}}